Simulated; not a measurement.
{"material": "P6₃/mmc Zn(0001) on R-3m SrUO₄(01-12)", "family": "metals on semiconductors and insulators", "design": {"substrate": "SrUO4", "film": "Zn", "fit": 1}, "method": "One abrupt interface between two stoichiometric slabs in vacuum, at 0 K, with the film strained to the substrate. Indices are on the axes of each space group's standard setting. Each crystal was relaxed beforehand in r²SCAN+rVV10 in VASP. The learned potential PET-MAD ranked its faces and endings, and with D3 chose the arrangement, and but for magnetic metals and some other magnets set the film's thinning and inner displacements and each slab's far face, which DFT holds as they are. r²SCAN+rVV10 in our DFT code (PAW, 480 eV, dipole correction) relaxed up to 6 Å on each side of the interface, and the same atoms of each slab alone, for up to three pairs of endings. The values are those of the pair with the highest work of separation less the cost of its two cuts, which is the potential's less what the bare slabs gain in DFT. Band edges are those of the unstrained bulk crystals in HSE06, plus any spin–orbit shift from r²SCAN in VASP, lined up by the atoms' potentials in each slab's middle, and followed to the interface along any field there.", "check_against_measurements": {"summary": "The barriers were compared with published measurements on 249 pairs, whatever face was measured and with a pair's two barriers related by its measured gap, and were 0.45 eV off for electrons and 0.53 for holes (root mean square), with the largest misses on wide gaps. Their differences between two substrates under one metal beat predicting none, though for electrons only narrowly without the gaps of over 5 eV, but those between two metals on one substrate didn't: they were 0.44 eV off against 0.38, though 70% of those measured at 0.2 eV or more had the right sign. The works were compared with those of 62 pairs, mostly from liquid drops on ceramics or glass and then raised by 28% (the median by which the solid metals' calculated surface energies exceed their liquids' measured surface tensions), and were 0.76 J/m² too high on average, most of all on nitrides, SiC and diamond, and their differences were worse than predicting none (1.04 against 0.54 J/m²). The dipole is unchecked. Where two metals' barriers were calculated to differ by 0.65 eV or more, the measured difference was typically a third of that, so a ranking of metals is the calculation's, and may not hold in real contacts. The 25 electron barriers that were calculated at 0.6 eV or less, with 1.5 eV or more for holes, were 0.5 eV too low on average. About a fifth of the library was added after this comparison: most of its magnets, ordered alloys and semimetals, every crystal of over 24 atoms, and those with Pr, Nd or a noble gas. Eleven electron barriers with those metals, seven of them Cr's, were then 0.77 eV off, or 0.43 without Cr on BN, which was 2.2 eV too low. Three more were stopped unfinished.", "properties": {"electron barrier": {"bar": "missed, with an error in a change of substrate of 0.63 eV, against a bar of 0.40 and 1.31 for predicting no change", "least_change_taken_as_resolved": "0.65 eV"}, "hole barrier": {"bar": "missed, with an error in a change of substrate of 0.80 eV, against a bar of 0.40 and 1.71 for predicting no change", "least_change_taken_as_resolved": "0.8 eV"}}, "failed": {"a barrier's change between two metals on one substrate": "an error of 0.44 eV, against a bar of 0.40 and 0.38 for predicting no change", "work of separation": "an error in a change of 1.04 J/m², against a bar of 0.45 and 0.54 for predicting no change"}}, "warnings": ["Nothing tests how far the two crystals would react in time, or whether this interface could be grown. Other faces, endings or oxygen contents can give very different values."], "caution": "Some of these results are doubtful; see the notes after them.", "substrate": {"formula": "SrUO4", "space_group": "R-3m", "lattice_lengths_A": [3.905, 3.905, 18.553], "face": "(01-12)", "cells_in_the_ending": 1, "outer_planes_before_relaxing": "O₂, SrU at 0.9 Å, O₂ at 1.7 Å", "on_the_relaxed_bare_face": "each element's outermost atom lies at a depth of 0.0 Å for O, 0.8 Å for Sr and 1.0 Å for U", "hse06_gap_eV": 3.36, "r2scan_rvv10_gap_without_spin_orbit_coupling_eV": 2.35, "spin_orbit_coupling_included": true, "bare_ionisation_energy_eV": 6.95, "bare_electron_affinity_eV": 3.59}, "film": {"formula": "Zn", "space_group": "P6_3/mmc", "lattice_lengths_A": [2.628, 2.628, 4.727], "face": "(0001)", "cells_in_the_ending": 1, "outer_planes_before_relaxing": "Zn, Zn at 2.4 Å", "note": "The lattice lengths are the unstrained crystal's, and the bare levels the strained film's.", "bare_work_function_eV": 4.18}, "fit": "9 cells of Zn(0001) on 2 of SrUO₄(01-12), with [11-20] along [20-2-1], in 51.4 Å² and 117 atoms; the film is strained by −0.9% and −3.6% in the plane and +5.0% along its normal", "values": {"electron_barrier_eV": 0.54, "hole_barrier_eV": 2.83, "work_of_separation_J_per_m2": 0.8, "shortest_distance_across_A": 1.99, "interface_dipole_eV": 0.05}, "standard_errors": {}, "definitions": {"electron_barrier_eV": "The substrate's conduction edge less the Fermi level.", "hole_barrier_eV": "The Fermi level less the substrate's valence edge.", "work_of_separation_J_per_m2": "The energy to part the interface into two relaxed slabs, with the film still strained.", "shortest_distance_across_A": "The shortest distance between an atom of the substrate and one of the film.", "interface_dipole_eV": "How far joining raises the film's levels against the substrate's, from where a common vacuum level puts them."}, "search": ["the learned potential PET-MAD, with D3's dispersion, relaxed 32 placings, and has a work of separation of 1.21 J/m² for this one", "SrUO₄ ends, before relaxing and in one cell of its face, in O₂, SrU at 0.9 Å, O₂ at 1.7 Å", "Zn ends, before relaxing and in one cell of its face, in Zn, Zn at 2.4 Å"], "other_endings": [], "bonding": "shortest distance across 1.99 Å (Zn–O, the film's atom first); contacts within 1.17 times their covalent radii and 0.7 Å of both atoms' shortest: Zn–O 5.8 per nm² at 1.99–2.13 Å, Zn–Sr 1.9 per nm² at 3.61 Å", "structure": {"cell_A": [[3.905, 6.583, 0.0], [-3.905, 6.583, 0.0], [0.0, 0.0, 43.2]], "symbols": "O O Sr U O O O O Sr U O O O O Sr U O O O O Sr U O O O O Sr U O O O O Sr U O O O O Sr U O O O O Sr U O O O O Sr U O O O O Sr U O O O O Sr U O O O O Sr U O O Zn Zn Zn Zn Zn Zn Zn Zn Zn Zn Zn Zn Zn Zn Zn Zn Zn Zn Zn Zn Zn Zn Zn Zn Zn Zn Zn Zn Zn Zn Zn Zn Zn Zn Zn Zn Zn Zn Zn Zn Zn Zn Zn Zn Zn", "substrate_atoms": 72, "positions_from_the_learned_potential_A": [[-1.6, 9.77, 6.52], [-0.0, 12.35, 6.71], [-1.89, 7.26, 7.38], [-0.01, 4.0, 7.52], [0.14, 2.13, 8.17], [1.87, 4.87, 8.36], [-0.07, 10.92, 9.8], [-1.95, 7.03, 9.93], [-0.02, 1.91, 10.66], [1.92, 5.21, 10.66], [1.91, 3.36, 11.35], [-0.0, 6.09, 11.55], [1.95, 5.55, 12.95], [-0.0, 8.25, 13.16], [-1.95, 9.69, 13.84], [0.0, 6.4, 13.84], [0.0, 4.55, 14.51], [-1.95, 7.24, 14.73], [0.0, 0.13, 16.12], [-1.95, 9.41, 16.34], [-0.0, 4.27, 17.01], [-1.95, 7.56, 17.01], [1.95, 5.7, 17.69], [0.0, 1.82, 17.91], [-1.95, 7.88, 19.37], [0.0, 10.58, 19.52], [1.95, 5.46, 20.2], [0.0, 2.13, 20.18], [0.0, 0.29, 20.92], [-1.94, 9.66, 21.1], [0.02, 2.46, 22.5], [1.99, 5.25, 22.75], [0.02, 0.07, 23.44], [1.96, 3.36, 23.32], [-2.02, 8.16, 24.31], [0.03, 4.17, 24.34], [-1.6, 3.19, 6.52], [-0.0, 5.77, 6.71], [2.02, 7.26, 7.38], [-0.01, 10.58, 7.52], [0.14, 8.71, 8.17], [-2.04, 4.87, 8.36], [-0.07, 4.34, 9.8], [1.95, 7.03, 9.93], [-0.02, 8.49, 10.66], [-1.99, 5.21, 10.66], [-2.0, 3.36, 11.35], [0.0, 12.67, 11.55], [-1.95, 5.55, 12.95], [-0.0, 1.67, 13.16], [1.95, 9.69, 13.84], [0.0, 12.98, 13.84], [0.0, 11.13, 14.51], [1.95, 7.24, 14.73], [0.0, 6.71, 16.12], [1.95, 9.41, 16.34], [-0.0, 10.85, 17.01], [1.95, 7.56, 17.01], [-1.95, 5.7, 17.69], [0.0, 8.4, 17.91], [1.95, 7.89, 19.37], [-0.01, 3.99, 19.53], [-1.95, 5.47, 20.19], [-0.01, 8.73, 20.18], [0.01, 6.9, 20.96], [1.92, 9.64, 21.13], [-0.05, 9.04, 22.6], [-1.9, 5.28, 22.7], [0.02, 6.69, 23.51], [-1.92, 3.38, 23.29], [2.01, 8.16, 24.22], [0.18, 10.79, 24.43], [1.13, 10.5, 36.68], [1.14, 9.01, 34.2], [1.15, 10.49, 31.79], [1.2, 9.01, 29.48], [0.83, 10.65, 26.26], [2.43, 8.3, 36.68], [2.44, 6.81, 34.2], [2.45, 8.29, 31.79], [2.48, 6.83, 29.47], [2.21, 8.35, 26.27], [-0.18, 12.69, 36.68], [-0.16, 11.2, 34.2], [-0.15, 12.68, 31.79], [-0.04, 11.16, 28.91], [3.64, 6.37, 27.08], [-1.48, 6.11, 36.68], [-1.46, 4.62, 34.2], [-1.46, 6.1, 31.79], [-1.44, 4.57, 29.47], [-1.58, 6.07, 27.15], [-0.18, 3.91, 36.68], [-0.16, 2.42, 34.2], [-0.15, 3.9, 31.79], [-0.16, 2.44, 28.54], [-0.29, 4.04, 26.27], [-2.78, 8.3, 36.68], [-2.77, 6.81, 34.2], [-2.76, 8.29, 31.79], [-2.79, 6.84, 29.47], [-2.64, 8.26, 26.27], [-0.18, 8.3, 36.68], [-0.16, 6.81, 34.2], [-0.15, 8.29, 31.79], [-0.17, 6.82, 29.4], [-0.2, 8.4, 27.19], [1.13, 6.11, 36.68], [1.14, 4.62, 34.2], [1.15, 6.1, 31.79], [1.12, 4.59, 29.46], [1.05, 6.16, 27.12], [-1.48, 10.5, 36.68], [-1.46, 9.01, 34.2], [-1.46, 10.49, 31.79], [-1.49, 9.04, 29.48], [2.19, 3.9, 27.08]], "relaxed_positions_A": [[-1.6, 9.77, 6.52], [-0.0, 12.35, 6.71], [-1.89, 7.26, 7.38], [-0.01, 4.0, 7.52], [0.14, 2.13, 8.17], [1.87, 4.87, 8.36], [-0.07, 10.92, 9.8], [-1.95, 7.03, 9.93], [-0.02, 1.91, 10.66], [1.92, 5.21, 10.66], [1.91, 3.36, 11.35], [0.0, 6.09, 11.55], [1.95, 5.55, 12.95], [0.0, 8.25, 13.16], [-1.95, 9.69, 13.84], [0.0, 6.4, 13.84], [0.0, 4.55, 14.51], [-1.95, 7.24, 14.73], [0.0, 0.13, 16.12], [-1.95, 9.41, 16.34], [0.0, 4.27, 17.01], [-1.95, 7.56, 17.01], [1.95, 5.7, 17.69], [0.0, 1.82, 17.91], [-1.95, 7.87, 19.32], [0.01, 10.57, 19.51], [1.96, 5.45, 20.2], [0.01, 2.13, 20.18], [0.01, 0.29, 20.91], [-1.94, 9.61, 21.09], [0.02, 2.44, 22.47], [2.03, 5.2, 22.72], [0.05, 0.03, 23.46], [1.97, 3.32, 23.31], [-1.99, 8.15, 24.22], [0.05, 4.16, 24.26], [-1.6, 3.19, 6.52], [-0.0, 5.77, 6.71], [2.02, 7.26, 7.38], [-0.01, 10.58, 7.52], [0.14, 8.71, 8.17], [-2.04, 4.87, 8.36], [-0.07, 4.34, 9.8], [1.95, 7.03, 9.93], [-0.02, 8.49, 10.66], [-1.99, 5.21, 10.66], [-2.0, 3.36, 11.35], [0.0, 12.67, 11.55], [-1.95, 5.55, 12.95], [0.0, 1.67, 13.16], [1.95, 9.69, 13.84], [0.0, 12.98, 13.84], [0.0, 11.13, 14.51], [1.95, 7.24, 14.73], [0.0, 6.71, 16.12], [1.95, 9.41, 16.34], [0.0, 10.85, 17.01], [1.95, 7.56, 17.01], [-1.95, 5.7, 17.69], [0.0, 8.4, 17.91], [1.95, 7.87, 19.32], [0.01, 3.99, 19.52], [-1.94, 5.46, 20.18], [0.0, 8.72, 20.19], [0.01, 6.89, 20.93], [1.95, 9.61, 21.08], [-0.01, 9.04, 22.52], [-1.9, 5.24, 22.67], [0.03, 6.65, 23.5], [-1.91, 3.34, 23.27], [2.01, 8.11, 24.16], [0.22, 10.71, 24.37], [1.05, 10.53, 36.66], [1.06, 9.04, 34.19], [1.07, 10.52, 31.77], [1.09, 9.05, 29.39], [0.9, 10.61, 26.27], [2.35, 8.33, 36.66], [2.36, 6.84, 34.19], [2.37, 8.32, 31.77], [2.38, 6.86, 29.38], [2.29, 8.35, 26.26], [-0.25, 12.72, 36.66], [-0.24, 11.23, 34.19], [-0.23, 12.71, 31.77], [-0.2, 11.22, 29.24], [3.64, 6.24, 27.03], [-1.55, 6.14, 36.66], [-1.54, 4.65, 34.19], [-1.53, 6.13, 31.77], [-1.53, 4.64, 29.38], [-1.57, 6.1, 27.01], [-0.25, 3.94, 36.66], [-0.24, 2.45, 34.19], [-0.23, 3.93, 31.77], [-0.24, 2.46, 29.35], [-0.25, 4.01, 26.22], [-2.85, 8.33, 36.66], [-2.84, 6.84, 34.19], [-2.83, 8.32, 31.77], [-2.84, 6.86, 29.35], [-2.8, 8.34, 26.42], [-0.25, 8.33, 36.66], [-0.24, 6.84, 34.19], [-0.23, 8.32, 31.77], [-0.24, 6.85, 29.37], [-0.23, 8.38, 27.06], [1.05, 6.14, 36.66], [1.06, 4.65, 34.19], [1.07, 6.13, 31.77], [1.05, 4.65, 29.38], [1.03, 6.17, 27.05], [-1.55, 10.53, 36.66], [-1.54, 9.04, 34.19], [-1.53, 10.52, 31.77], [-1.55, 9.05, 29.38], [2.28, 3.95, 27.03]], "largest_force_eV_per_A": 0.031}, "notes_on_the_results": {"known_limit": "Against measurements of liquid metals on crystals with a gap, this method's works of separation did worse than predicting no change. They are those of ideal, clean faces, and can be many times the measured ones, above all on diamond, SiC and nitrides. "}, "run_times": ["structure search with the learned potential PET-MAD and D3 (117 atoms): 169 s on 16 vCPUs (Intel Xeon).", "r²SCAN+rVV10 potentials and edges of a bulk crystal in our DFT code (6 atoms): 7 s on 16 vCPUs (Intel Xeon).", "HSE06 band edges of a bulk crystal in our DFT code (6 atoms): 26 s on 16 vCPUs (AMD EPYC).", "r²SCAN+rVV10 relaxation of a slab in our DFT code, 3 runs (72 to 117 atoms): 1,677 to 4,650 s each on 16 vCPUs (Intel Xeon).", "r²SCAN+rVV10 single point of a slab in our DFT code (117 atoms): 1,003 s on 60 vCPUs (Intel Xeon).", "r²SCAN+rVV10 single point of a slab in our DFT code (72 atoms): 347 s on 16 vCPUs (AMD EPYC).", "r²SCAN+rVV10 relaxation of a slab in our DFT code (45 atoms): 46 s on 16 vCPUs (Intel Xeon).", "r²SCAN+rVV10 single point of a slab in our DFT code (45 atoms): 93 s on 16 vCPUs (Intel Xeon)."]}